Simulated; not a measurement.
{"property": "cleavage with guests", "host": "TiN", "host_structure": "rock-salt", "plane": "(1 0 0)", "guest": "Hf on Ti sites", "coverage": "2.79 per nm², which is 1 in 4 of the plane's own cells", "series": ["The cleavage of rock-salt TiN on (1 0 0), with guests on Ti sites, 1 in 4 cells", "The cleavage of rock-salt TiN on (1 0 0), with Hf on Ti sites"], "definition": "The guests lie in an ordered sheet at the cut. The work of separation is the energy to part the crystal at a cut, per unit area, and so is the sum of the two new faces' energies. The rigid one moves the two sides apart with no atom relaxed, and the traction is its slope with the opening. The relaxed work's change for each guest is the guest's energy on the new face less that in the crystal, which is the segregation energy in Rice and Wang's theory of embrittlement. A negative one weakens the crystal. The number of guests is fixed, as in a fast fracture, and every cell is neutral. The relaxed work takes them from their lowest form in the crystal to their lowest on a face, and the rigid one parts the crystal as it has relaxed around them. The rigid values are those of one cut. The cut one layer further along, or one that leaves the guests on the other half, can be weaker. Other defects of the same atoms in the crystal, such as an interstitial guest beside a vacancy, weren't searched, and may be lower. The z axis is the plane's normal, so a slab's upper face is (1 0 0).", "method": "r²SCAN in VASP 6.6.1 (a patched build), on 48 sites that are 12.7 Å thick, in a cell of 5.98 × 5.98 Å, with about 12.5 Å of vacuum once they're apart. The learned potential PET-MAD ranked the plane's cuts, of which r²SCAN's lowest was taken, and searched the clean faces for a reconstruction in this cell. It then relaxed the guest from the faces' outermost Ti sites, and from each sort of Ti site in the crystal, in 22 relaxations. r²SCAN relaxed the lowest forms, and every value and structure here is DFT's. In the crystal the plane's lattice and the cell's lean were held, and its height relaxed on the coarser mesh, so the traction at no opening isn't quite zero. Moments were tried with the guest in the crystal and on a face. In the guest's relaxations, the host's own atoms were given moments only on a face whose clean form has some. Proposed forms in which a layer peels off were left out, since in a metastable crystal they begin another phase. So were clean faces on which the search's heat or hard shakes had put an atom on another element's site, or sunk one metal below another, which takes diffusion. The slab's middle, with 16 of its atoms, was held as in the crystal. The rest was relaxed on 16 k-points, and the energy is on 49 k-points, with Methfessel–Paxton smearing of 0.2 eV and, where its faces differ, a dipole correction. A relaxation had that only if the slab has a gap and its two vacuum levels differ by over 1 eV. The closed cell has the same points in the plane, and its cut was opened by lengthening its third vector, with fewer points along that as it opens, which can move the curve's tail by up to 3% of the work. All values are from plane waves to 600 eV and the PAW datasets Ti_sv_GW, N_GW_new and Hf_sv_GW. Stresses were corrected for the basis's Pulay stress. Moments, parallel on each face, were tried on any d elements among the atoms that lose bonds, and then also on any C or N that loses about three or more. A magnetic state is given if it's over 4 meV lower, so where moments are just setting in, a traction can be too high by a few per cent of the peak. PBEsol, RPBE and r²SCAN+rVV10 repeated the key energies, and the traction at r²SCAN's peak, as single points on its structures, strained to their own lattices, but for r²SCAN+rVV10, which is on r²SCAN's. The other functionals had the starting moments of r²SCAN's magnetic states, and tried no others. Bader's charges are from critic2. Neighbours are listed out to 2.58 Å, or to 1.22 times the nearest one's distance if that is more, and gaps are those on the k-mesh. There is no spin–orbit coupling, zero-point motion or temperature.", "known_errors": "Values of this sort haven't been checked against measurements. In a few tests, a finer k-mesh, a thicker slab or single points in a second code, our DFT code, moved a guest's change in the relaxed work by about 0.01 eV, or under 1% of its cell's work. A harder search of 9 random cases moved none by over 0.01 eV. Those forms are included, but a face, or a guest on a site, may have a lower one too. The changes in the rigid work and the traction depend far more on the guest's form, and on how it lies to the cut: with N in AlN, two equally low forms give the first as 0.0 and −1.0 eV. ", "change_in_the_relaxed_work_eV_per_guest": {"r2SCAN": -0.38, "PBEsol": -0.39, "RPBE": -0.35, "r2SCAN+rVV10": -0.38}, "agreement_on_that_change": "The methods agree on the sign. They span 0.04 eV, or 11% of their mean size.", "change_in_the_relaxed_work_percent": {"r2SCAN": -5.8, "PBEsol": -5.9, "RPBE": -7.6, "r2SCAN+rVV10": -4.8}, "change_in_the_rigid_work_eV_per_guest": {"r2SCAN": -0.42, "PBEsol": -0.43, "RPBE": -0.4, "r2SCAN+rVV10": -0.42}, "change_in_the_peak_traction_percent": {"r2SCAN": -5.7, "PBEsol": -5.8, "RPBE": -6.6, "r2SCAN+rVV10": -5.3}, "agreement_on_the_traction's_change": "The methods agree on the sign. They span 1.3 percentage points, or 22% of their mean size.", "relaxed_work_of_separation_J_per_m2": {"with_guests": {"r2SCAN": 2.79, "PBEsol": 2.8, "RPBE": 1.889, "r2SCAN+rVV10": 3.41}, "clean": {"r2SCAN": 2.96, "PBEsol": 2.98, "RPBE": 2.04, "r2SCAN+rVV10": 3.58}}, "peak_traction_GPa": {"with_guests": {"r2SCAN": 30.2, "PBEsol": 31.6, "RPBE": 25.1, "r2SCAN+rVV10": 32.2}, "clean": {"r2SCAN": 32.0, "PBEsol": 33.5, "RPBE": 26.9, "r2SCAN+rVV10": 34.0}}, "cut": {"bonds_broken_in_the_cell": "8 Ti–N of 2.12 Å", "outermost_atoms": "4 Ti + 4 N on both faces", "gap_between_its_atomic_planes_ang": 2.12}, "perfect_crystal_r2SCAN": {"space_group": "Fm-3m (225)", "conventional_cell_to_which_the_indices_refer": {"a_ang": 4.231}, "atoms": [{"element": "Ti", "neighbours_ang": "6 N at 2.116", "bader_charge_e": 1.83}, {"element": "N", "neighbours_ang": "6 Ti at 2.116", "bader_charge_e": -1.83}]}, "guest_in_the_crystal_r2SCAN": {"distance_from_the_cut's_middle_ang": 1.09, "neighbours_ang": "4 N at 2.152, 2 N at 2.177", "bader_charge_e": 2.12, "expansion_along_the_normal_on_the_coarser_mesh_ang": 0.1, "that_on_the_finer_mesh_estimated_from_its_remaining_stress_ang": 0.06, "starts_on_the_coarser_mesh": [{"start": "one of the search's", "ended": "as the one given"}], "structure": {"cell_ang": [[5.984, 0.0, 0.0], [0.0, 5.984, 0.0], [0.0, 0.0, 12.796]], "atoms_ang": ["Ti 2.968 2.968 1.109", "N -1.496 1.496 1.075", "Ti 4.488 4.488 3.208", "N -0.001 2.993 3.214", "Ti 5.983 5.983 5.332", "N 1.496 4.488 5.332", "Ti 7.480 7.480 7.472", "N 2.993 5.984 7.449", "Ti 8.952 8.952 9.554", "N 4.488 7.480 9.588", "N 6.010 8.951 11.730", "Ti 2.968 6.008 1.109", "N -1.496 4.488 1.111", "Ti 4.488 7.480 3.204", "N -0.001 5.984 3.214", "Ti 5.983 8.977 5.332", "N 1.496 7.480 5.332", "Ti 7.480 10.472 7.459", "N 2.993 8.977 7.449", "Ti 8.952 11.992 9.554", "N 4.488 10.472 9.552", "Ti 10.472 13.464 11.730", "N 6.010 11.994 11.730", "Ti 6.008 2.968 1.109", "N 1.496 1.496 1.068", "Ti 7.480 4.488 3.204", "N 2.993 2.993 3.214", "Ti 8.977 5.983 5.332", "N 4.488 4.488 5.332", "Ti 10.472 7.480 7.459", "N 5.984 5.984 7.449", "Ti 11.992 8.952 9.554", "N 7.480 7.480 9.596", "Ti 13.464 10.472 11.730", "N 8.951 8.951 11.730", "Ti 6.008 6.008 1.109", "N 1.496 4.488 1.075", "Ti 7.480 7.480 3.191", "N 2.993 5.984 3.214", "Ti 8.977 8.977 5.332", "N 4.488 7.480 5.332", "Ti 10.472 10.472 7.455", "N 5.984 8.977 7.449", "Ti 11.992 11.992 9.554", "N 7.480 10.472 9.588", "Ti 13.464 13.464 11.730", "N 8.951 11.994 11.730", "Hf 10.472 10.472 11.730"]}}, "guest_on_a_face_r2SCAN": {"face": "upper", "height_over_the_host's_outermost_atom_ang": -0.07, "neighbours_ang": "1 N at 2.089, 4 N at 2.156", "bader_charge_e": 2.13, "work_function_eV": {"upper_face": 2.52, "lower_face": 2.76}, "starts_on_the_coarser_mesh": [{"start": "one of the search's", "ended": "as the one given"}], "structure": {"cell_ang": [[5.984, 0.0, 0.0], [0.0, 5.984, 0.0], [0.0, 0.0, 23.1]], "atoms_ang": ["Ti 2.992 2.991 6.377", "N -1.496 1.496 6.200", "Ti 4.489 4.488 8.390", "N 0.001 2.991 8.359", "Ti 5.985 5.984 10.481", "N 1.497 4.488 10.481", "Ti 7.481 7.480 12.597", "N 2.993 5.984 12.597", "Ti 8.957 8.956 14.678", "N 4.489 7.480 14.716", "N 6.012 8.948 16.911", "Ti 2.992 5.985 6.377", "N -1.496 4.488 6.210", "Ti 4.489 7.480 8.386", "N 0.001 5.984 8.359", "Ti 5.985 8.976 10.481", "N 1.497 7.480 10.481", "Ti 7.481 10.472 12.597", "N 2.993 8.976 12.597", "Ti 8.957 11.987 14.678", "N 4.489 10.472 14.747", "Ti 10.473 13.464 16.698", "N 6.012 11.996 16.911", "Ti 5.986 2.991 6.377", "N 1.497 1.496 6.208", "Ti 7.481 4.488 8.386", "N 2.992 2.991 8.359", "Ti 8.977 5.984 10.481", "N 4.489 4.488 10.481", "Ti 10.473 7.480 12.597", "N 5.985 5.984 12.597", "Ti 11.988 8.956 14.678", "N 7.481 7.480 14.711", "Ti 13.465 10.472 16.698", "N 8.949 8.948 16.911", "Ti 5.986 5.985 6.377", "N 1.497 4.488 6.200", "Ti 7.481 7.480 8.387", "N 2.992 5.984 8.359", "Ti 8.977 8.976 10.481", "N 4.489 7.480 10.481", "Ti 10.473 10.472 12.597", "N 5.985 8.976 12.597", "Ti 11.988 11.987 14.678", "N 7.481 10.472 14.716", "Ti 13.465 13.464 16.700", "N 8.949 11.996 16.911", "Hf 10.473 10.472 16.836"]}}, "clean_slab_r2SCAN": {"work_function_eV": 2.76, "largest_move_from_the_crystal's_sites_ang": 0.13}, "rigid_opening_with_guests_r2SCAN": {"columns": ["opening_ang", "energy_J_per_m2", "traction_GPa"], "rows": ["0 | 0.0 | 1.24", "0.25 | 0.454 | 27.9", "0.38 | 0.84 | 30.2", "0.45 | 1.052 | 29.9", "0.65 | 1.615 | 25.7", "0.9 | 2.175 | 18.6", "1.4 | 2.798 | 7.44", "2.2 | 3.145 | 2.36", "apart | 3.454 | –"]}, "rigid_opening_clean_r2SCAN": {"columns": ["opening_ang", "energy_J_per_m2", "traction_GPa"], "rows": ["0 | 0.0 | -0.44", "0.25 | 0.461 | 29.4", "0.38 | 0.867 | 32.0", "0.45 | 1.091 | 31.7", "0.65 | 1.693 | 27.5", "0.9 | 2.293 | 19.7", "1.4 | 2.967 | 8.1", "2.2 | 3.341 | 2.48", "apart | 3.642 | –"]}, "run_times": ["r²SCAN relaxation of the crystal, in VASP (2 atoms): 165 s on 16 vCPUs (AMD EPYC).", "a search of cuts and their faces on the learned potential PET-MAD (12 atoms): 107 s on 16 vCPUs (AMD EPYC).", "r²SCAN relaxation of a slab, in VASP (12 atoms): 545 s on 16 vCPUs (AMD EPYC).", "r²SCAN trial of moments, in VASP (12 atoms): 229 s on 16 vCPUs (AMD EPYC).", "r²SCAN relaxation of a slab, from a shake, in VASP (12 atoms): 554 s on 16 vCPUs (AMD EPYC).", "a search of faces in a wider cell on the learned potential PET-MAD (48 atoms): 321 s on 16 vCPUs (Intel Xeon).", "r²SCAN relaxation of a slab, in VASP, 2 runs (48 atoms): 872 to 2,228 s each on 32 vCPUs (AMD EPYC, Intel Xeon).", "r²SCAN trial of moments, in VASP, 3 runs (48 atoms): 2,009 to 4,744 s each on 32 vCPUs (AMD EPYC, Intel Xeon).", "r²SCAN relaxation of a slab, from a shake, in VASP (48 atoms): 5,704 s on 32 vCPUs (AMD EPYC).", "a search of a guest's sites on the learned potential PET-MAD (48 atoms): 81 s on 16 vCPUs (AMD EPYC).", "r²SCAN single point of the closed cell, in VASP, 3 runs (48 atoms): 550 to 1,083 s each on 32 vCPUs (AMD EPYC, Intel Xeon).", "r²SCAN single point of a slab, in VASP, 4 runs (48 atoms): 1,246 to 4,897 s each on 32 vCPUs (AMD EPYC, Intel Xeon).", "r²SCAN single point of a partly opened cut, in VASP, 14 runs (48 atoms): 909 to 1,932 s each on 32 vCPUs (AMD EPYC, Intel Xeon).", "PBEsol relaxation of the crystal, in VASP (2 atoms): 27 s on 16 vCPUs (AMD EPYC).", "PBEsol single point of the closed cell, in VASP, 2 runs (48 atoms): 704 to 828 s each on 32 vCPUs (AMD EPYC).", "PBEsol single point of a slab, in VASP, 4 runs (48 atoms): 696 to 1,185 s each on 32 vCPUs (AMD EPYC, Intel Xeon).", "PBEsol single point of a partly opened cut, in VASP, 2 runs (48 atoms): 617 to 1,150 s each on 32 vCPUs (AMD EPYC, Intel Xeon).", "RPBE relaxation of the crystal, in VASP (2 atoms): 20 s on 16 vCPUs (AMD EPYC).", "RPBE single point of the closed cell, in VASP, 2 runs (48 atoms): 584 to 833 s each on 32 vCPUs (AMD EPYC, Intel Xeon).", "RPBE single point of a slab, in VASP, 4 runs (48 atoms): 920 to 1,162 s each on 32 vCPUs (AMD EPYC).", "RPBE single point of a partly opened cut, in VASP, 2 runs (48 atoms): 990 to 1,082 s each on 32 vCPUs (AMD EPYC).", "r²SCAN+rVV10 single point of the closed cell, in VASP, 2 runs (48 atoms): 784 to 923 s each on 32 vCPUs (AMD EPYC).", "r²SCAN+rVV10 single point of a slab, in VASP, 4 runs (48 atoms): 1,050 to 2,486 s each on 32 vCPUs (AMD EPYC).", "r²SCAN+rVV10 single point of a partly opened cut, in VASP, 2 runs (48 atoms): 1,548 to 1,867 s each on 32 vCPUs (AMD EPYC).", "r²SCAN relaxation of the crystal with its guest, in VASP (48 atoms): 4,368 s on 32 vCPUs (Intel Xeon)."]}